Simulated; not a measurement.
{"material": "P-62m CaAgP(10-10) on Pnma MoO₃(100)", "family": "junctions of semiconductors and insulators", "design": {"substrate": "MoO3", "film": "CaAgP", "fit": 1}, "method": "One abrupt interface between two stoichiometric slabs in vacuum, at 0 K, with the film strained to the substrate. Indices are on the axes of each space group's standard setting. Each crystal was relaxed beforehand in r²SCAN+rVV10 in VASP. The learned potential PET-MAD ranked its faces and endings, and with D3 chose the arrangement, and but for magnetic metals and some other magnets set the film's thinning and inner displacements and each slab's far face, which DFT holds as they are. r²SCAN+rVV10 in our DFT code (PAW, 480 eV, dipole correction) relaxed up to 6 Å on each side of the interface, and the same atoms of each slab alone, for up to three pairs of endings. The values are those of the pair with the highest work of separation less the cost of its two cuts, which is the potential's less what the bare slabs gain in DFT. Band edges are those of the unstrained bulk crystals in HSE06, plus any spin–orbit shift from r²SCAN in VASP, lined up by the atoms' potentials in each slab's middle, and followed to the interface along any field there.", "check_against_measurements": {"summary": "The valence offsets were compared with published measurements on 103 pairs, whatever face was measured, and the conduction offsets on 40, many of them derived from measured gaps. They were 0.91 and 0.93 eV off (root mean square). Half of the valence offsets were within 0.38 eV, but 19 missed by over 1 eV, and the worst by 3.9 eV. Sorted afterwards, those with a face that is said to be made neutral by a partly filled plane, or with a warning of a field, did no better than predicting no change, and those with a gap of over 6 eV were about 1.2 eV off. The work and the dipole are unchecked. About a fifth of the library was added after this comparison: most of its magnets, ordered alloys and semimetals, every crystal of over 24 atoms, and those with Pr, Nd or a noble gas.", "properties": {"valence offset": {"bar": "missed, with a mean error in a change of 0.92 eV, against a bar of 0.35 and 1.76 for predicting no change", "least_change_taken_as_resolved": "0.95 eV"}, "conduction offset": {"bar": "missed, with a mean error in a change of 0.70 eV, against a bar of 0.35 and 1.42 for predicting no change", "least_change_taken_as_resolved": "0.95 eV"}}}, "warnings": ["Nothing tests how far the two crystals would react in time, or whether this interface could be grown. Other faces, endings or oxygen contents can give very different values."], "caution": "Some of these results are doubtful; see the notes after them.", "substrate": {"formula": "MoO3", "space_group": "Pnma", "lattice_lengths_A": [13.616, 3.687, 3.901], "face": "(100)", "cells_in_the_ending": 1, "outer_planes_before_relaxing": "O, MoO at 1.8 Å, O at 2.2 Å", "on_the_relaxed_bare_face": "each element's outermost atom lies at a depth of 0.0 Å for O and 1.7 Å for Mo", "hse06_gap_eV": 3.2, "r2scan_rvv10_gap_without_spin_orbit_coupling_eV": 2.25, "spin_orbit_coupling_included": true, "bare_ionisation_energy_eV": 9.53, "bare_electron_affinity_eV": 6.32}, "film": {"formula": "CaAgP", "space_group": "P-62m", "lattice_lengths_A": [7.004, 7.004, 4.173], "face": "(10-10)", "cells_in_the_ending": 1, "outer_planes_before_relaxing": "Ca, P at 0.5 Å, Ag at 1.0 Å, CaAgP at 2.5 Å", "on_the_relaxed_bare_face": "each element's outermost atom lies at a depth of 0.0 Å for Ca, 0.5 Å for P and 1.1 Å for Ag", "note": "The lattice lengths are the unstrained crystal's, and the bare levels the strained film's.", "hse06_gap_eV": 0.14, "r2scan_rvv10_gap_without_spin_orbit_coupling_eV": 0.08, "spin_orbit_coupling_included": true, "bare_ionisation_energy_eV": 2.54, "bare_electron_affinity_eV": 2.39}, "fit": "2 cells of CaAgP(10-10) on 4 of MoO₃(100), with [1-21-3] along [001], in 57.5 Å² and 168 atoms; the film is strained by +3.1% and −4.5% in the plane and +0.8% along its normal", "values": {"valence_offset_eV": 3.29, "conduction_offset_eV": 0.23, "work_of_separation_J_per_m2": 1.32, "shortest_distance_across_A": 1.68, "interface_dipole_eV": -3.7, "alignment": "a broken gap (type III), with the lower conduction edge in MoO₃ and the higher valence edge in CaAgP"}, "standard_errors": {"work_of_separation_J_per_m2": 0.01, "valence_offset_eV": 0.2, "conduction_offset_eV": 0.2, "interface_dipole_eV": 0.45, "shortest_distance_across_A": 0.03}, "definitions": {"valence_offset_eV": "The film's valence edge less the substrate's.", "conduction_offset_eV": "The film's conduction edge less the substrate's.", "work_of_separation_J_per_m2": "The energy to part the interface into two relaxed slabs, with the film still strained.", "shortest_distance_across_A": "The shortest distance between an atom of the substrate and one of the film.", "interface_dipole_eV": "How far joining raises the film's levels against the substrate's, from where a common vacuum level puts them.", "standard_errors": "Rough allowances for tied endings, a field in a slab, charge in r²SCAN's bands or a semimetal's gap on the k-mesh. They aren't statistical, and leave out the method's own error."}, "search": ["the learned potential PET-MAD, with D3's dispersion, relaxed 48 placings of 3 pairs of endings, and has a work of separation of 1.46 J/m² for this one", "MoO₃ ends, before relaxing and in one cell of its face, in O, MoO at 1.8 Å, O at 2.2 Å", "CaAgP ends, before relaxing and in one cell of its face, in Ca, P at 0.5 Å, Ag at 1.0 Å, CaAgP at 2.5 Å"], "other_endings": ["in the same DFT with CaAgP ending in CaAgP, Ag at 1.5 Å, P at 2.0 Å, Ca at 2.5 Å, which ranks 0.00 J/m² behind: valence offset +3.29 eV, conduction offset +0.23 eV, dipole −2.89 eV and work of separation 1.35 J/m², with a bare ionisation energy of 3.34 eV for CaAgP and P–O nearest across (its joined cell's furthest atom, of O, moved 0.67 Å; less sure, for charge in r²SCAN's own bands)", "in the same DFT with CaAgP ending in Ag, P at 0.5 Å, Ca at 1.0 Å, Ca at 2.0 Å, which ranks 0.23 J/m² behind: valence offset +3.64 eV, conduction offset +0.58 eV, dipole −2.16 eV and work of separation 1.12 J/m², with a bare ionisation energy of 3.72 eV for CaAgP and P–O nearest across (its joined cell's furthest atom, of Ca, moved 0.81 Å; less sure, for a field in a slab and charge in r²SCAN's own bands)", "another pair of endings ties with the first, in this ranking or in the potential's alone, so its values could have come first"], "bonding": "shortest distance across 1.68 Å (P–O, the film's atom first); contacts within 1.17 times their covalent radii and 0.7 Å of both atoms' shortest: P–O 1.7 per nm² at 1.68 Å, Ca–O 10.4 per nm² at 2.33–2.75 Å, Ag–O 1.7 per nm² at 2.41 Å", "structure": {"cell_A": [[0.0, 7.803, 0.0], [-7.374, -3.901, 0.0], [0.0, 0.0, 57.6]], "symbols": "O Mo O O O O Mo O O Mo O O O O Mo O O Mo O O O O Mo O O Mo O O O O Mo O O Mo O O O O Mo O O Mo O O O O Mo O O Mo O O O O Mo O O Mo O O O O Mo O O Mo O O O O Mo O O Mo O O O O Mo O O Mo O O O O Mo O O Mo O O O O Mo O Ca P Ag Ca Ag P Ag P Ca Ca P Ag Ca Ag P Ag P Ca Ca P Ag Ca Ag P Ag P Ca Ca P Ag Ca Ag P Ag P Ca Ca P Ag Ca Ag P Ag P Ca Ca P Ag Ca Ag P Ag P Ca Ca P Ag Ca Ag P Ag P Ca Ca P Ag Ca Ag P Ag P Ca", "substrate_atoms": 96, "positions_from_the_learned_potential_A": [[-2.77, 0.11, 6.72], [-2.77, 0.28, 8.38], [-2.77, 2.02, 8.59], [-0.93, -0.02, 8.92], [-2.77, 3.9, 10.75], [-0.93, 1.88, 11.05], [-0.92, 3.61, 11.28], [-0.92, 3.77, 12.95], [-2.77, 1.82, 13.54], [-2.77, 1.65, 15.21], [-2.77, 3.82, 15.43], [-0.92, 1.95, 15.74], [-2.77, 1.95, 17.56], [-0.92, 0.08, 17.87], [-0.92, 2.25, 18.09], [-0.92, 2.08, 19.75], [-2.77, 0.13, 20.35], [-2.79, 0.28, 22.01], [-2.73, 2.03, 22.25], [-0.88, -0.04, 22.71], [-2.67, 3.95, 24.31], [-0.89, 1.89, 24.65], [-0.92, 3.66, 24.91], [-1.19, 3.56, 26.64], [-2.77, 4.01, 6.72], [-2.77, 4.18, 8.38], [-2.77, 5.92, 8.59], [-0.93, 3.89, 8.92], [-2.77, 0.0, 10.75], [-0.93, 5.78, 11.05], [-0.92, -0.29, 11.28], [-0.92, -0.13, 12.95], [-2.77, 5.72, 13.54], [-2.77, 5.55, 15.21], [-2.77, -0.08, 15.43], [-0.92, 5.85, 15.74], [-2.77, 5.85, 17.56], [-0.92, 3.98, 17.87], [-0.92, 6.15, 18.09], [-0.92, 5.99, 19.75], [-2.77, 4.04, 20.35], [-2.75, 4.19, 22.01], [-2.78, 5.94, 22.24], [-0.91, 3.95, 22.57], [-2.82, 0.0, 24.32], [-0.96, 5.86, 24.99], [-0.96, -0.2, 24.76], [-1.32, 0.27, 26.73], [-6.45, 4.01, 6.72], [-6.45, 4.18, 8.38], [-6.46, -1.89, 8.59], [-4.61, 3.89, 8.92], [-6.46, 0.0, 10.75], [-4.61, -2.02, 11.05], [-4.61, -0.29, 11.28], [-4.61, -0.13, 12.95], [-6.45, -2.08, 13.54], [-6.45, -2.25, 15.21], [-6.45, -0.08, 15.43], [-4.61, -1.95, 15.74], [-6.45, -1.95, 17.56], [-4.61, 3.98, 17.87], [-4.61, -1.65, 18.09], [-4.61, -1.82, 19.75], [-6.45, 4.04, 20.35], [-6.44, 4.17, 22.0], [-6.46, -1.89, 22.27], [-4.64, 3.9, 22.69], [-6.5, 0.1, 24.46], [-4.68, -1.96, 24.6], [-4.61, -0.15, 24.88], [-4.44, -0.2, 26.58], [-6.45, 0.11, 6.72], [-6.45, 0.28, 8.38], [-6.46, 2.02, 8.59], [-4.61, -0.02, 8.92], [-6.46, 3.9, 10.75], [-4.61, 1.88, 11.05], [-4.61, 3.61, 11.28], [-4.61, 3.77, 12.95], [-6.45, 1.82, 13.54], [-6.45, 1.65, 15.21], [-6.45, 3.82, 15.43], [-4.61, 1.95, 15.74], [-6.45, 1.95, 17.56], [-4.61, 0.08, 17.87], [-4.61, 2.25, 18.09], [-4.61, 2.08, 19.75], [-6.45, 0.13, 20.35], [-6.46, 0.3, 22.0], [-6.45, 2.06, 22.27], [-4.63, 0.06, 22.56], [-6.42, 3.86, 24.98], [-4.45, 2.01, 25.0], [-4.56, 3.88, 24.85], [-4.18, 4.14, 26.63], [-4.88, -0.68, 50.88], [-0.19, 2.67, 50.44], [-1.49, 0.59, 49.8], [-2.39, 3.1, 48.46], [-3.06, 6.06, 48.39], [-3.96, 0.67, 48.47], [-1.62, 0.41, 46.86], [-3.95, 4.56, 46.36], [-4.72, -0.55, 45.91], [-2.87, 2.38, 44.83], [-2.11, -0.33, 44.35], [-3.48, 5.29, 43.86], [-4.26, 0.14, 42.32], [-1.21, 1.15, 42.32], [-2.12, 3.59, 42.32], [-3.48, 5.29, 40.78], [-2.11, -0.33, 40.28], [-2.87, 2.38, 39.8], [-4.72, -0.55, 38.72], [-0.27, 2.6, 38.23], [-1.64, 0.41, 37.74], [-2.42, 3.07, 36.2], [-3.05, 6.02, 36.2], [-3.96, 0.66, 36.2], [-1.64, 0.41, 34.66], [-3.95, 4.55, 34.16], [-4.72, -0.55, 33.68], [-2.88, 2.38, 32.6], [-2.12, -0.31, 32.12], [-3.47, 5.33, 31.56], [-4.24, 0.11, 29.96], [-1.15, 1.24, 30.05], [-5.86, -2.26, 30.12], [-2.69, 5.19, 28.25], [-1.87, -0.32, 28.2], [-3.22, 2.0, 27.04], [-1.19, 5.17, 50.88], [-3.88, 4.62, 50.44], [-5.18, 2.54, 49.8], [-6.08, -2.75, 48.46], [-6.75, 0.2, 48.39], [-0.27, 6.52, 48.47], [-5.31, 2.37, 46.86], [-0.26, 2.61, 46.36], [-1.03, 5.3, 45.91], [-6.56, 4.33, 44.83], [-5.8, 1.63, 44.35], [-7.17, -0.56, 43.86], [-0.57, 5.99, 42.32], [-4.9, 3.1, 42.32], [-5.81, -2.27, 42.32], [-7.17, -0.56, 40.78], [-5.79, 1.62, 40.28], [-6.56, 4.33, 39.8], [-1.03, 5.3, 38.72], [-3.95, 4.55, 38.23], [-5.33, 2.36, 37.74], [-6.1, -2.78, 36.2], [-6.74, 0.17, 36.2], [-0.28, 6.51, 36.2], [-5.33, 2.36, 34.66], [-0.26, 2.6, 34.16], [-1.03, 5.3, 33.68], [-6.54, 4.34, 32.62], [-5.77, 1.63, 32.21], [-7.14, -0.56, 31.67], [-0.44, 6.06, 30.2], [-4.77, 3.18, 30.13], [-2.13, 3.61, 30.13], [-7.1, -0.33, 28.73], [-5.78, 1.76, 28.34], [-6.39, 4.31, 27.44]], "relaxed_positions_A": [[-2.77, 0.11, 6.72], [-2.77, 0.28, 8.38], [-2.77, 2.02, 8.59], [-0.93, -0.02, 8.92], [-2.77, 3.9, 10.75], [-0.93, 1.88, 11.05], [-0.92, 3.61, 11.28], [-0.92, 3.77, 12.95], [-2.77, 1.82, 13.54], [-2.77, 1.65, 15.21], [-2.77, 3.82, 15.43], [-0.92, 1.95, 15.74], [-2.77, 1.95, 17.56], [-0.92, 0.08, 17.87], [-0.92, 2.25, 18.09], [-0.92, 2.08, 19.75], [-2.77, 0.13, 20.35], [-2.79, 0.25, 22.02], [-2.71, 2.03, 22.23], [-0.87, -0.01, 22.73], [-2.69, 3.95, 24.35], [-0.88, 1.93, 24.67], [-0.92, 3.7, 24.92], [-1.16, 3.62, 26.65], [-2.77, 4.01, 6.72], [-2.77, 4.18, 8.38], [-2.77, 5.92, 8.59], [-0.93, 3.89, 8.92], [-2.77, 0.0, 10.75], [-0.93, 5.78, 11.05], [-0.92, -0.29, 11.28], [-0.92, -0.13, 12.95], [-2.77, 5.72, 13.54], [-2.77, 5.55, 15.21], [-2.77, -0.08, 15.43], [-0.92, 5.85, 15.74], [-2.77, 5.85, 17.56], [-0.92, 3.98, 17.87], [-0.92, 6.15, 18.09], [-0.92, 5.99, 19.75], [-2.77, 4.04, 20.35], [-2.75, 4.14, 22.02], [-2.79, 5.93, 22.23], [-0.91, 3.99, 22.61], [-2.82, 0.05, 24.29], [-0.96, 5.89, 24.99], [-0.96, -0.17, 24.78], [-1.34, 0.34, 26.72], [-6.45, 4.01, 6.72], [-6.45, 4.18, 8.38], [-6.46, -1.89, 8.59], [-4.61, 3.89, 8.92], [-6.46, 0.0, 10.75], [-4.61, -2.02, 11.05], [-4.61, -0.29, 11.28], [-4.61, -0.13, 12.95], [-6.45, -2.08, 13.54], [-6.45, -2.25, 15.21], [-6.45, -0.08, 15.43], [-4.61, -1.95, 15.74], [-6.45, -1.95, 17.56], [-4.61, 3.98, 17.87], [-4.61, -1.65, 18.09], [-4.61, -1.82, 19.75], [-6.45, 4.04, 20.35], [-6.44, 4.15, 22.0], [-6.46, -1.88, 22.26], [-4.64, 3.91, 22.68], [-6.48, 0.13, 24.47], [-4.66, -1.88, 24.58], [-4.6, 0.19, 24.9], [-4.46, -0.21, 26.55], [-6.45, 0.11, 6.72], [-6.45, 0.28, 8.38], [-6.46, 2.02, 8.59], [-4.61, -0.02, 8.92], [-6.46, 3.9, 10.75], [-4.61, 1.88, 11.05], [-4.61, 3.61, 11.28], [-4.61, 3.77, 12.95], [-6.45, 1.82, 13.54], [-6.45, 1.65, 15.21], [-6.45, 3.82, 15.43], [-4.61, 1.95, 15.74], [-6.45, 1.95, 17.56], [-4.61, 0.08, 17.87], [-4.61, 2.25, 18.09], [-4.61, 2.08, 19.75], [-6.45, 0.13, 20.35], [-6.46, 0.27, 22.01], [-6.46, 2.06, 22.24], [-4.63, 0.12, 22.58], [-6.41, 3.94, 24.97], [-4.47, 2.03, 25.04], [-4.56, 4.19, 24.85], [-4.19, 4.22, 26.66], [-4.89, -0.66, 50.92], [-0.21, 2.69, 50.48], [-1.51, 0.62, 49.84], [-2.41, 3.13, 48.5], [-3.08, 6.08, 48.44], [-3.97, 0.69, 48.51], [-1.64, 0.44, 46.91], [-3.96, 4.59, 46.4], [-4.73, -0.52, 45.96], [-2.89, 2.4, 44.88], [-2.13, -0.3, 44.39], [-3.5, 5.32, 43.9], [-4.28, 0.17, 42.36], [-1.23, 1.17, 42.36], [-2.14, 3.61, 42.36], [-3.5, 5.31, 40.82], [-2.13, -0.3, 40.32], [-2.89, 2.4, 39.84], [-4.73, -0.52, 38.76], [-0.28, 2.63, 38.28], [-1.66, 0.44, 37.78], [-2.43, 3.09, 36.24], [-3.07, 6.05, 36.24], [-3.98, 0.68, 36.24], [-1.66, 0.44, 34.7], [-3.97, 4.58, 34.21], [-4.73, -0.52, 33.72], [-2.9, 2.4, 32.63], [-2.13, -0.29, 32.13], [-3.5, 5.33, 31.65], [-4.26, 0.12, 29.98], [-1.18, 1.29, 30.03], [-5.88, -2.25, 30.13], [-2.79, 5.29, 28.3], [-1.89, -0.25, 28.2], [-3.19, 2.16, 27.11], [-1.21, 5.2, 50.92], [-3.89, 4.64, 50.48], [-5.19, 2.57, 49.84], [-6.1, -2.73, 48.5], [-6.77, 0.23, 48.44], [-0.29, 6.54, 48.51], [-5.33, 2.39, 46.91], [-0.28, 2.64, 46.4], [-1.05, 5.33, 45.96], [-6.58, 4.35, 44.88], [-5.81, 1.65, 44.39], [-7.19, -0.54, 43.9], [-0.59, 6.02, 42.36], [-4.91, 3.12, 42.36], [-5.83, -2.24, 42.36], [-7.19, -0.54, 40.82], [-5.81, 1.65, 40.32], [-6.58, 4.35, 39.84], [-1.05, 5.33, 38.76], [-3.97, 4.58, 38.28], [-5.35, 2.39, 37.78], [-6.12, -2.76, 36.24], [-6.76, 0.2, 36.24], [-0.3, 6.54, 36.24], [-5.34, 2.39, 34.7], [-0.28, 2.63, 34.21], [-1.05, 5.33, 33.72], [-6.57, 4.36, 32.65], [-5.79, 1.65, 32.22], [-7.17, -0.54, 31.7], [-0.46, 6.07, 30.21], [-4.81, 3.18, 30.12], [-2.18, 3.63, 30.15], [-7.11, -0.35, 28.73], [-5.81, 1.75, 28.3], [-6.41, 4.33, 27.43]], "largest_force_eV_per_A": 0.034}, "notes_on_the_results": {"warnings": ["The slab of CaAgP carries a field, by which its levels are put 0.20 eV higher at the interface than in its middle. The values are less sure for that.", "In r²SCAN's narrower gaps the two crystals' bands overlap, so charge that passes between them may make the offsets too small."]}, "run_times": ["structure search with the learned potential PET-MAD and D3 (168 atoms): 691 s on 16 vCPUs (AMD EPYC).", "r²SCAN+rVV10 potentials and edges of a bulk crystal in our DFT code, 2 runs (9 to 16 atoms): 6 to 7 s each on 16 vCPUs (AMD EPYC).", "HSE06 band edges of a bulk crystal in our DFT code, 2 runs (9 to 16 atoms): 9 to 13 s each on 16 vCPUs (AMD EPYC, Intel Xeon).", "r²SCAN+rVV10 relaxation of a slab in our DFT code, 7 runs (72 to 168 atoms): 44 to 599 s each on 16 vCPUs (AMD EPYC, Intel Xeon).", "r²SCAN+rVV10 single point of a slab in our DFT code, 7 runs (72 to 168 atoms): 79 to 360 s each on 16 vCPUs (AMD EPYC)."]}